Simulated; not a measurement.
{"series": "Local modes of C_Si–S_O in α-quartz SiO₂, by charge", "what_changes": "the charge", "about": "These values are gathered from the members' own records, and the series may have further members that aren't given here. A pair of members is compared in the methods that have both. The methods disagree on it if two put it in opposite orders, each by more than any stated margin, and it's otherwise too close to tell if one is within that margin. Signs are counted likewise. A percentage is null where the mean size is within the margin. Agreement between methods doesn't show that they're right.", "quantities": [{"quantity": "the harmonic wavenumber of the highest local vibrational mode of the defect's light atoms and their neighbours, in cm⁻¹", "methods_and_checks": ["Plane-wave PAW DFT in VASP, by finite displacements, in cells of 64 to 224 sites. Each method relaxes the defect itself, on one fixed lattice. A mode counts as local only outside the host's phonon bands, so a defect with none may still vibrate faster than one whose mode lies in a gap between them. Another method's value is for the mode that is highest in r²SCAN, though it may not be that method's own highest. It's r²SCAN's value times their ratio, which may be from a smaller cell or fewer k-points. A small v is a vacancy. For modes of heavier atoms, r²SCAN passed a check against 45 measured lines in semiconductors, with none in an oxide. It found no mode for one. Its harmonic values of the rest were 2.0% off on average and 9% at worst, and its changes between defects in one host were 8% off, with the right sign in 269 of the 270 that were over 3%. HSE06 was about 2% off, and PBEsol and RPBE 3 to 4% too low."], "members": [{"member": "0", "note": "In r²SCAN it lies in the gap between the host's phonon bands, from 861 to 1062 cm⁻¹. The light atom with the largest share is C (39%), which is nearest to O at 1.37 Å and O at 1.39 Å.", "r²SCAN": 1001.0, "HSE06": 1046.0, "PBEsol": 992.0, "RPBE": 950.0}, {"member": "+1", "note": "In r²SCAN it lies 23% above the host's phonon bands. The light atom with the largest share is C (66%), which is nearest to O at 1.28 Å and O at 1.28 Å.", "r²SCAN": 1506.0, "HSE06": 1559.0, "PBEsol": 1450.0, "RPBE": 1428.0}], "agreement": {"margin": 10.0, "all methods": {"on_each_member's_sign": {"agree": 2, "disagree": 0}, "on_each_pair's_order": {"agree": 1, "disagree": 0}}, "HSE06 against r²SCAN": {"on_each_member's_sign": {"agree": 2, "disagree": 0}, "on_each_pair's_order": {"agree": 1, "disagree": 0}, "mean_difference": 49.0, "mean_absolute_difference_as_percent_of_the_mean_size": 3.9, "mean_absolute_difference_in_changes_between_members_as_percent_of_their_mean_size": 1.6}, "PBEsol against r²SCAN": {"on_each_member's_sign": {"agree": 2, "disagree": 0}, "on_each_pair's_order": {"agree": 1, "disagree": 0}, "mean_difference": -32.5, "mean_absolute_difference_as_percent_of_the_mean_size": 2.6, "mean_absolute_difference_in_changes_between_members_as_percent_of_their_mean_size": 9.3}, "RPBE against r²SCAN": {"on_each_member's_sign": {"agree": 2, "disagree": 0}, "on_each_pair's_order": {"agree": 1, "disagree": 0}, "mean_difference": -64.5, "mean_absolute_difference_as_percent_of_the_mean_size": 5.1, "mean_absolute_difference_in_changes_between_members_as_percent_of_their_mean_size": 5.3}}}]}